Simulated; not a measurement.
{"formula": "La5Sn3S", "space_group": "P6_3/mcm", "property": "plasma frequency and Fermi velocity", "method": {"name": "r²SCAN", "program": "The DFT code and BoltzTraP2 26.3.1", "known_error": "In our tests on 28 metals, its plasma frequencies missed the measured ones by 13% in the median and were mostly too high, most of all in the magnets Fe and FeSn, at 1.7 and 2.6 times the measured."}, "notes": ["BoltzTraP2 interpolated the bands from 560 irreducible k-points. The sums over the Fermi surface are at 300 K, without spin–orbit coupling. The plasma frequency is Drude's, unscreened. All electrons are taken to have one mean free path λ, which isn't calculated. Correlations that make electrons heavier are left out.", "These are the figures of the magnetic order that is given, and can change much with that order."], "caution": "The crystal's structure or ground state is in some doubt; see the notes after the results.", "values": {"plasma_frequency_eV": 1.31, "rms_fermi_velocity_1e5_m_per_s": 2.06, "resistivity_times_mean_free_path_1e-16_ohm_m2": 63.1, "lowest_plasma_frequency_eV": 1.21, "highest_plasma_frequency_eV": 1.51, "resistivity_times_mean_free_path_along_best_axis_1e-16_ohm_m2": 49.3, "resistivity_times_mean_free_path_along_worst_axis_1e-16_ohm_m2": 73.5, "spin_polarisation_of_current_percent": 66}, "structure": {"cell": {"a": 9.593, "c": 7.131}, "sites": [["La", "4d", "1/3", "2/3", 0], ["La", "6g", 0.2452, 0, 0.25], ["Sn", "6g", 0.6042, 0, 0.25], ["S", "2b", 0, 0, 0]], "relaxed_in": "r²SCAN", "starting_structure": "a guess, made by putting other elements into another crystal's structure, and relaxing or resizing it with learned potentials"}, "ground_state": {"method": "r²SCAN", "program": "dft", "energy_above_hull_meV_per_atom": 0, "magnetic_order": "ferromagnetic"}, "notes_on_the_results": {"notes": ["The plasma frequency is 1.21 eV in the ab plane and 1.51 along c, with a root mean square of 1.31.", "The resistivity times λ is 73.5 × 10⁻¹⁶ Ω m² in the ab plane and 49.3 along c, with a harmonic mean of 63.1.", "The mean plasma frequency is 1.20 eV for the majority spin and 0.54 eV for the minority spin, which add in squares. In these sums the two spins have 0.38 and 0.11 states per eV and atom, with root-mean-square velocities of 2.13 and 1.79 × 10⁵ m/s. With one relaxation time, the current's spin polarisation is 66%, in favour of the majority spin.", "The remaining notes are on the crystal's structure and ground state.", "DFT often gives a metal weak moments that the real one lacks, so this one's may not be real."]}, "run_times": {"this_property": ["r²SCAN single point with band energies, 9 runs (18 atoms, 189 k-points, spin-polarised): from 26 s (bands at 20 k-points) to 3.3 min (bands at 560 k-points) on 16 vCPUs (AMD EPYC), summing to 19 min.", "BoltzTraP2, band interpolation and Boltzmann transport, 5 runs (18 atoms, 18 bands): from 4 s (20 irreducible k-points) to 12 s (560 irreducible k-points) on 4 vCPUs (AMD EPYC), summing to 28 s.", "Together these used 5.0 vCPU-hours."]}}